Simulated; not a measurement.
{"material": "P4/mbm Hf₃Ge₂(100) on P4/nmm PrOI(001)", "family": "metals on semiconductors and insulators", "design": {"substrate": "PrOI", "film": "Hf3Ge2", "fit": 1}, "method": "One abrupt interface between two stoichiometric slabs in vacuum, at 0 K, with the film strained to the substrate. Indices are on the axes of each space group's standard setting. Each crystal was relaxed beforehand in r²SCAN+rVV10 in VASP. The learned potential PET-MAD ranked its faces and endings, and with D3 chose the arrangement, and but for magnetic metals and some other magnets set the film's thinning and inner displacements and each slab's far face, which DFT holds as they are. r²SCAN+rVV10 in our DFT code (PAW, 480 eV, dipole correction) relaxed up to 6 Å on each side of the interface, and the same atoms of each slab alone, for up to three pairs of endings. The values are those of the pair with the highest work of separation less the cost of its two cuts, which is the potential's less what the bare slabs gain in DFT. Band edges are those of the unstrained bulk crystals in HSE06, plus any spin–orbit shift from r²SCAN in VASP, lined up by the atoms' potentials in each slab's middle, and followed to the interface along any field there.", "check_against_measurements": {"summary": "The barriers were compared with published measurements on 249 pairs, whatever face was measured and with a pair's two barriers related by its measured gap, and were 0.45 eV off for electrons and 0.53 for holes (root mean square), with the largest misses on wide gaps. Their differences between two substrates under one metal beat predicting none, though for electrons only narrowly without the gaps of over 5 eV, but those between two metals on one substrate didn't: they were 0.44 eV off against 0.38, though 70% of those measured at 0.2 eV or more had the right sign. The works were compared with those of 62 pairs, mostly from liquid drops on ceramics or glass and then raised by 28% (the median by which the solid metals' calculated surface energies exceed their liquids' measured surface tensions), and were 0.76 J/m² too high on average, most of all on nitrides, SiC and diamond, and their differences were worse than predicting none (1.04 against 0.54 J/m²). The dipole is unchecked. Where two metals' barriers were calculated to differ by 0.65 eV or more, the measured difference was typically a third of that, so a ranking of metals is the calculation's, and may not hold in real contacts. The 25 electron barriers that were calculated at 0.6 eV or less, with 1.5 eV or more for holes, were 0.5 eV too low on average. About a fifth of the library was added after this comparison: most of its magnets, ordered alloys and semimetals, every crystal of over 24 atoms, and those with Pr, Nd or a noble gas. Eleven electron barriers with those metals, seven of them Cr's, were then 0.77 eV off, or 0.43 without Cr on BN, which was 2.2 eV too low. Three more were stopped unfinished.", "properties": {"electron barrier": {"bar": "missed, with an error in a change of substrate of 0.63 eV, against a bar of 0.40 and 1.31 for predicting no change", "least_change_taken_as_resolved": "0.65 eV"}, "hole barrier": {"bar": "missed, with an error in a change of substrate of 0.80 eV, against a bar of 0.40 and 1.71 for predicting no change", "least_change_taken_as_resolved": "0.8 eV"}}, "failed": {"a barrier's change between two metals on one substrate": "an error of 0.44 eV, against a bar of 0.40 and 0.38 for predicting no change", "work of separation": "an error in a change of 1.04 J/m², against a bar of 0.45 and 0.54 for predicting no change"}}, "known_limit": "Against measurements of liquid metals on crystals with a gap, this method's works of separation did worse than predicting no change. They are those of ideal, clean faces, and can be many times the measured ones, above all on diamond, SiC and nitrides.", "warnings": ["The 4f electrons of Pr are held in the core, as for a trivalent atom, by pslibrary's PAW files with an added f projector that was set by agreement with VASP.", "In real PrOI, 4f levels can lie inside this gap, which may then be narrower by over 1 eV, with a higher valence edge, and neither code has them.", "Nothing tests how far the two crystals would react in time, or whether this interface could be grown. Other faces, endings or oxygen contents can give very different values."], "substrate": {"formula": "PrOI", "space_group": "P4/nmm", "lattice_lengths_A": [4.105, 4.105, 9.232], "face": "(001)", "cells_in_the_ending": 1, "outer_planes_before_relaxing": "I, Pr at 1.9 Å", "on_the_relaxed_bare_face": "each element's outermost atom lies at a depth of 0.0 Å for I, 1.9 Å for Pr and 3.1 Å for O", "hse06_gap_eV": 4.32, "r2scan_rvv10_gap_without_spin_orbit_coupling_eV": 4.03, "spin_orbit_coupling_included": true, "bare_ionisation_energy_eV": 6.76, "bare_electron_affinity_eV": 2.44}, "film": {"formula": "Hf3Ge2", "space_group": "P4/mbm", "lattice_lengths_A": [7.088, 7.088, 3.684], "face": "(100)", "cells_in_the_ending": 1, "outer_planes_before_relaxing": "Hf, HfGe at 1.1 Å, HfGe at 2.5 Å", "on_the_relaxed_bare_face": "each element's outermost atom lies at a depth of 0.0 Å for Hf and 0.7 Å for Ge", "note": "The lattice lengths are the unstrained crystal's, and the bare levels the strained film's.", "bare_work_function_eV": 3.5}, "fit": "5 cells of Hf₃Ge₂(100) on 8 of PrOI(001), with [01-1] along [100], in 134.8 Å² and 196 atoms; the film is strained by +3.6% and −0.4% in the plane and −0.6% along its normal", "values": {"electron_barrier_eV": 0.75, "hole_barrier_eV": 3.57, "work_of_separation_J_per_m2": 0.46, "shortest_distance_across_A": 2.88, "interface_dipole_eV": 0.31}, "standard_errors": {}, "definitions": {"electron_barrier_eV": "The substrate's conduction edge less the Fermi level.", "hole_barrier_eV": "The Fermi level less the substrate's valence edge.", "work_of_separation_J_per_m2": "The energy to part the interface into two relaxed slabs, with the film still strained.", "shortest_distance_across_A": "The shortest distance between an atom of the substrate and one of the film.", "interface_dipole_eV": "How far joining raises the film's levels against the substrate's, from where a common vacuum level puts them."}, "search": ["the learned potential PET-MAD, with D3's dispersion, relaxed 32 placings of 2 pairs of endings, and has a work of separation of 0.70 J/m² for this one", "PrOI ends, before relaxing and in one cell of its face, in I, Pr at 1.9 Å", "Hf₃Ge₂ ends, before relaxing and in one cell of its face, in Hf, HfGe at 1.1 Å, HfGe at 2.5 Å", "the potential has no spin, and was given La in place of Pr"], "other_endings": ["in the same DFT with Hf₃Ge₂ ending in HfGe, HfGe at 1.6 Å, Hf at 2.6 Å, which ranks 0.20 J/m² behind: electron barrier 1.10 eV, hole barrier 3.23 eV, dipole +0.65 eV and work of separation 0.27 J/m², with a bare work function of 4.19 eV for Hf₃Ge₂ and Ge–I nearest across (its joined cell's furthest atom, of Hf, moved 0.33 Å)"], "bonding": "shortest distance across 2.88 Å (Hf–I, the film's atom first); contacts within 1.17 times their covalent radii and 0.7 Å of both atoms' shortest: Hf–I 7.4 per nm² at 2.88–3.67 Å", "structure": {"cell_A": [[8.209, 0.0, 0.0], [0.0, 16.419, 0.0], [0.0, 0.0, 44.8]], "symbols": "I Pr O O Pr I I Pr O O Pr I I Pr O O Pr I I Pr O O Pr I I Pr O O Pr I I Pr O O Pr I I Pr O O Pr I I Pr O O Pr I I Pr O O Pr I I Pr O O Pr I I Pr O O Pr I I Pr O O Pr I I Pr O O Pr I I Pr O O Pr I I Pr O O Pr I I Pr O O Pr I Ge Hf Hf Ge Hf Ge Hf Hf Ge Hf Ge Hf Hf Ge Hf Ge Hf Hf Ge Hf Ge Hf Hf Ge Hf Ge Hf Hf Ge Hf Ge Hf Hf Ge Hf Ge Hf Hf Ge Hf Ge Hf Hf Ge Hf Ge Hf Hf Ge Hf Ge Hf Hf Ge Hf Ge Hf Hf Ge Hf Ge Hf Hf Ge Hf Ge Hf Hf Ge Hf Ge Hf Hf Ge Hf Ge Hf Hf Ge Hf Ge Hf Hf Ge Hf Ge Hf Hf Ge Hf Ge Hf Hf Ge Hf Ge Hf Hf Ge Hf", "substrate_atoms": 96, "positions_from_the_learned_potential_A": [[2.05, 16.42, 6.78], [0.0, 2.05, 8.71], [0.0, 16.42, 9.92], [2.06, 2.05, 9.92], [2.05, 0.0, 11.14], [0.0, 2.05, 13.02], [2.05, 0.0, 16.14], [0.0, 2.05, 18.02], [8.21, 0.0, 19.33], [2.04, 2.04, 19.27], [2.07, 0.02, 20.44], [8.14, 2.13, 22.52], [2.05, 4.1, 6.78], [0.0, 6.15, 8.71], [0.0, 4.1, 9.92], [2.06, 6.15, 9.92], [2.05, 4.1, 11.14], [0.0, 6.16, 13.02], [2.05, 4.1, 16.14], [0.0, 6.16, 18.02], [0.0, 4.1, 19.31], [2.06, 6.15, 19.27], [2.08, 4.11, 20.43], [0.27, 6.06, 22.65], [2.05, 8.21, 6.78], [0.0, 10.26, 8.71], [0.0, 8.21, 9.92], [2.06, 10.26, 9.92], [2.05, 8.21, 11.14], [0.0, 10.26, 13.02], [2.05, 8.21, 16.14], [0.0, 10.26, 18.02], [0.01, 8.2, 19.27], [2.05, 10.26, 19.26], [2.05, 8.2, 20.42], [8.19, 10.3, 22.43], [2.05, 12.31, 6.78], [0.0, 14.36, 8.71], [0.0, 12.31, 9.92], [2.06, 14.36, 9.92], [2.05, 12.31, 11.14], [0.0, 14.37, 13.02], [2.05, 12.31, 16.14], [0.0, 14.37, 18.02], [0.0, 12.33, 19.28], [2.05, 14.37, 19.32], [2.04, 12.3, 20.43], [8.07, 14.52, 23.06], [6.16, 16.42, 6.78], [4.11, 2.05, 8.71], [4.11, 16.42, 9.92], [6.16, 2.05, 9.92], [6.16, 0.0, 11.14], [4.1, 2.05, 13.02], [6.16, 0.0, 16.14], [4.1, 2.05, 18.02], [4.1, 16.41, 19.26], [6.16, 2.05, 19.27], [6.13, 0.01, 20.44], [4.05, 2.04, 22.33], [6.16, 4.1, 6.78], [4.11, 6.15, 8.71], [4.11, 4.1, 9.92], [6.16, 6.15, 9.92], [6.16, 4.1, 11.14], [4.1, 6.16, 13.02], [6.16, 4.1, 16.14], [4.1, 6.16, 18.02], [4.11, 4.11, 19.25], [6.17, 6.15, 19.3], [6.14, 4.1, 20.43], [4.21, 6.24, 22.48], [6.16, 8.21, 6.78], [4.11, 10.26, 8.71], [4.11, 8.21, 9.92], [6.16, 10.26, 9.92], [6.16, 8.21, 11.14], [4.1, 10.26, 13.02], [6.16, 8.21, 16.14], [4.1, 10.26, 18.02], [4.11, 8.21, 19.27], [6.16, 10.26, 19.26], [6.18, 8.22, 20.43], [4.07, 10.22, 22.2], [6.16, 12.31, 6.78], [4.11, 14.36, 8.71], [4.11, 12.31, 9.92], [6.16, 14.36, 9.92], [6.16, 12.31, 11.14], [4.1, 14.37, 13.02], [6.16, 12.31, 16.14], [4.1, 14.37, 18.02], [4.1, 12.31, 19.27], [6.17, 14.37, 19.29], [6.16, 12.31, 20.43], [4.15, 14.29, 22.41], [1.72, 15.64, 38.02], [4.26, 0.0, 37.6], [1.22, 1.53, 36.65], [4.95, 14.02, 36.5], [2.52, 15.24, 35.4], [0.11, 0.03, 34.54], [5.55, 15.78, 34.3], [2.26, 1.01, 33.13], [3.4, 14.81, 32.86], [7.45, 0.46, 31.93], [1.65, 15.68, 31.0], [4.43, 16.34, 30.73], [1.14, 1.56, 29.61], [4.94, 14.05, 29.36], [2.53, 15.24, 28.44], [0.15, 16.42, 27.47], [5.56, 15.74, 27.17], [2.33, 0.99, 26.17], [3.33, 14.84, 25.82], [7.48, 0.52, 24.97], [3.37, 2.5, 38.02], [5.9, 3.29, 37.6], [2.86, 4.81, 36.65], [6.59, 0.89, 36.5], [4.17, 2.11, 35.4], [1.75, 3.31, 34.54], [7.19, 2.65, 34.3], [3.9, 4.29, 33.13], [5.04, 1.67, 32.86], [0.88, 3.74, 31.93], [3.29, 2.54, 31.0], [6.07, 3.21, 30.73], [2.78, 4.85, 29.61], [6.58, 0.89, 29.34], [4.18, 2.1, 28.42], [1.78, 3.3, 27.48], [7.22, 2.65, 27.2], [3.93, 4.23, 26.12], [5.07, 1.66, 25.79], [0.84, 3.86, 24.95], [5.01, 5.79, 38.02], [7.54, 6.57, 37.6], [4.5, 8.09, 36.65], [0.03, 4.17, 36.5], [5.81, 5.39, 35.4], [3.39, 6.6, 34.54], [0.62, 5.93, 34.3], [5.54, 7.57, 33.13], [6.68, 4.96, 32.86], [2.53, 7.03, 31.93], [4.94, 5.82, 31.0], [7.71, 6.49, 30.73], [4.43, 8.13, 29.59], [0.0, 4.18, 29.36], [5.8, 5.38, 28.42], [3.4, 6.57, 27.43], [0.6, 5.91, 27.23], [5.59, 7.57, 26.16], [6.63, 4.97, 25.78], [2.37, 6.73, 24.89], [6.65, 9.07, 38.02], [0.98, 9.85, 37.6], [6.14, 11.38, 36.65], [1.67, 7.46, 36.5], [7.45, 8.67, 35.4], [5.03, 9.88, 34.54], [2.26, 9.21, 34.3], [7.19, 10.86, 33.13], [0.11, 8.24, 32.86], [4.17, 10.31, 31.93], [6.58, 9.11, 31.0], [1.14, 9.78, 30.73], [6.06, 11.43, 29.63], [1.66, 7.47, 29.33], [7.48, 8.68, 28.41], [5.1, 9.88, 27.49], [2.29, 9.21, 27.16], [7.27, 10.81, 26.05], [0.1, 8.21, 25.78], [4.3, 10.57, 25.01], [0.08, 12.35, 38.02], [2.62, 13.14, 37.6], [7.79, 14.66, 36.65], [3.31, 10.74, 36.5], [0.88, 11.96, 35.4], [6.67, 13.17, 34.54], [3.91, 12.5, 34.3], [0.62, 14.14, 33.13], [1.75, 11.52, 32.86], [5.81, 13.6, 31.93], [0.01, 12.39, 31.0], [2.78, 13.06, 30.73], [7.71, 14.69, 29.6], [3.29, 10.74, 29.34], [0.89, 11.93, 28.41], [6.72, 13.12, 27.46], [3.9, 12.53, 27.24], [0.68, 14.1, 26.14], [1.77, 11.53, 25.76], [5.69, 13.48, 24.94]], "relaxed_positions_A": [[2.05, 16.42, 6.78], [0.0, 2.05, 8.71], [0.0, 16.42, 9.92], [2.06, 2.05, 9.92], [2.05, 0.0, 11.14], [0.0, 2.05, 13.02], [2.05, 0.0, 16.14], [0.0, 2.05, 18.02], [8.21, 0.01, 19.25], [2.04, 2.05, 19.2], [2.06, 0.02, 20.39], [8.13, 2.13, 22.37], [2.05, 4.1, 6.78], [0.0, 6.15, 8.71], [0.0, 4.1, 9.92], [2.06, 6.15, 9.92], [2.05, 4.1, 11.14], [0.0, 6.16, 13.02], [2.05, 4.1, 16.14], [0.0, 6.16, 18.02], [-0.0, 4.1, 19.23], [2.05, 6.15, 19.19], [2.07, 4.12, 20.4], [0.13, 6.18, 22.34], [2.05, 8.21, 6.78], [0.0, 10.26, 8.71], [0.0, 8.21, 9.92], [2.06, 10.26, 9.92], [2.05, 8.21, 11.14], [0.0, 10.26, 13.02], [2.05, 8.21, 16.14], [0.0, 10.26, 18.02], [-0.0, 8.2, 19.17], [2.05, 10.27, 19.18], [2.04, 8.2, 20.36], [8.21, 10.27, 22.21], [2.05, 12.31, 6.78], [0.0, 14.36, 8.71], [0.0, 12.31, 9.92], [2.06, 14.36, 9.92], [2.05, 12.31, 11.14], [0.0, 14.37, 13.02], [2.05, 12.31, 16.14], [0.0, 14.37, 18.02], [-0.0, 12.33, 19.2], [2.04, 14.38, 19.23], [2.04, 12.31, 20.37], [8.13, 14.45, 22.48], [6.16, 16.42, 6.78], [4.11, 2.05, 8.71], [4.11, 16.42, 9.92], [6.16, 2.05, 9.92], [6.16, 0.0, 11.14], [4.1, 2.05, 13.02], [6.16, 0.0, 16.14], [4.1, 2.05, 18.02], [4.1, 16.41, 19.19], [6.16, 2.05, 19.19], [6.13, -0.0, 20.38], [4.07, 2.06, 22.17], [6.16, 4.1, 6.78], [4.11, 6.15, 8.71], [4.11, 4.1, 9.92], [6.16, 6.15, 9.92], [6.16, 4.1, 11.14], [4.1, 6.16, 13.02], [6.16, 4.1, 16.14], [4.1, 6.16, 18.02], [4.11, 4.11, 19.18], [6.16, 6.16, 19.22], [6.14, 4.1, 20.37], [4.15, 6.24, 22.28], [6.16, 8.21, 6.78], [4.11, 10.26, 8.71], [4.11, 8.21, 9.92], [6.16, 10.26, 9.92], [6.16, 8.21, 11.14], [4.1, 10.26, 13.02], [6.16, 8.21, 16.14], [4.1, 10.26, 18.02], [4.11, 8.21, 19.19], [6.16, 10.27, 19.19], [6.18, 8.22, 20.37], [4.05, 10.22, 22.09], [6.16, 12.31, 6.78], [4.11, 14.36, 8.71], [4.11, 12.31, 9.92], [6.16, 14.36, 9.92], [6.16, 12.31, 11.14], [4.1, 14.37, 13.02], [6.16, 12.31, 16.14], [4.1, 14.37, 18.02], [4.1, 12.32, 19.19], [6.16, 14.37, 19.21], [6.16, 12.32, 20.41], [4.12, 14.31, 22.25], [1.78, 15.59, 37.97], [4.31, -0.04, 37.55], [1.27, 1.48, 36.6], [5.0, 13.98, 36.45], [2.58, 15.2, 35.34], [0.16, -0.01, 34.48], [5.6, 15.74, 34.24], [2.31, 0.96, 33.08], [3.45, 14.76, 32.81], [7.5, 0.42, 31.88], [1.7, 15.63, 30.94], [4.48, 16.3, 30.68], [1.2, 1.51, 29.55], [4.99, 14.01, 29.28], [2.56, 15.22, 28.36], [0.16, 16.42, 27.42], [5.58, 15.73, 27.13], [2.33, 0.97, 26.06], [3.38, 14.82, 25.73], [7.55, 0.48, 24.92], [3.42, 2.46, 37.97], [5.95, 3.24, 37.55], [2.91, 4.77, 36.6], [6.65, 0.85, 36.45], [4.22, 2.06, 35.34], [1.8, 3.27, 34.48], [7.24, 2.6, 34.24], [3.95, 4.25, 33.08], [5.09, 1.63, 32.81], [0.94, 3.7, 31.88], [3.35, 2.5, 30.94], [6.12, 3.17, 30.68], [2.85, 4.8, 29.54], [6.62, 0.86, 29.27], [4.2, 2.06, 28.34], [1.78, 3.27, 27.44], [7.22, 2.63, 27.14], [3.91, 4.2, 26.01], [5.1, 1.62, 25.66], [0.91, 3.73, 24.91], [5.06, 5.74, 37.97], [7.6, 6.53, 37.55], [4.55, 8.05, 36.6], [0.08, 4.13, 36.45], [5.86, 5.35, 35.34], [3.44, 6.55, 34.48], [0.67, 5.89, 34.24], [5.6, 7.53, 33.08], [6.73, 4.91, 32.81], [2.58, 6.99, 31.88], [4.99, 5.78, 30.94], [7.76, 6.45, 30.68], [4.49, 8.07, 29.51], [0.05, 4.15, 29.28], [5.82, 5.35, 28.33], [3.4, 6.54, 27.35], [0.6, 5.89, 27.16], [5.56, 7.57, 26.06], [6.65, 4.94, 25.66], [2.35, 6.69, 24.84], [6.7, 9.03, 37.97], [1.03, 9.81, 37.55], [6.2, 11.33, 36.6], [1.72, 7.41, 36.45], [7.5, 8.63, 35.34], [5.08, 9.84, 34.48], [2.32, 9.17, 34.24], [7.24, 10.81, 33.08], [0.16, 8.2, 32.81], [4.22, 10.27, 31.88], [6.63, 9.07, 30.94], [1.19, 9.73, 30.68], [6.13, 11.37, 29.55], [1.7, 7.44, 29.25], [7.5, 8.66, 28.33], [5.1, 9.87, 27.42], [2.29, 9.18, 27.07], [7.27, 10.82, 25.98], [0.09, 8.18, 25.66], [4.31, 10.51, 24.94], [0.13, 12.31, 37.97], [2.67, 13.1, 37.55], [7.84, 14.62, 36.6], [3.36, 10.7, 36.45], [0.93, 11.91, 35.34], [6.73, 13.12, 34.48], [3.96, 12.45, 34.24], [0.67, 14.1, 33.08], [1.81, 11.48, 32.81], [5.86, 13.55, 31.88], [0.06, 12.35, 30.94], [2.84, 13.02, 30.68], [7.78, 14.64, 29.53], [3.33, 10.7, 29.26], [0.91, 11.92, 28.33], [6.71, 13.12, 27.41], [3.91, 12.5, 27.19], [0.66, 14.14, 26.06], [1.79, 11.54, 25.63], [5.74, 13.49, 24.9]], "largest_force_eV_per_A": 0.041}, "run_times": ["structure search with the learned potential PET-MAD and D3 (196 atoms): 174 s on 16 vCPUs (Intel Xeon).", "r²SCAN+rVV10 potentials and edges of a bulk crystal in our DFT code (6 atoms): 8 s on 16 vCPUs (Intel Xeon).", "HSE06 band edges of a bulk crystal in our DFT code (6 atoms): 26 s on 16 vCPUs (AMD EPYC).", "r²SCAN+rVV10 relaxation of a slab in our DFT code, 5 runs (96 to 196 atoms): 227 to 2,521 s each on 16 vCPUs (AMD EPYC, Intel Xeon).", "r²SCAN+rVV10 single point of a slab in our DFT code, 2 runs (196 atoms): 635 to 861 s each on 60 vCPUs (Intel Xeon).", "r²SCAN+rVV10 single point of a slab in our DFT code, 3 runs (96 to 100 atoms): 146 to 315 s each on 16 vCPUs (Intel Xeon)."]}